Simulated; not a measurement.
{"material": "amorphous Si₈₁Y₁₉ oxide", "family": "silicate, aluminate and oxynitride glasses", "design": {"Al": 0, "Mg": 0, "Sr": 0, "La": 0, "Y": 19, "Sc": 0, "Ta": 0, "Ti": 0, "nitrogen": 0}, "nominal_atomic_percent": {"Si": 27.88, "Y": 6.54, "O": 65.58}, "method": "One small cell of this glass, which a learned potential quenched from the melt. r²SCAN in the DFT code relaxed the atoms without spin, in a cell whose volume the potential had set, and HSE06 was run on the result. A gap lies between a cell's highest filled and lowest empty levels at Γ, so tail and defect states count. The formation energy is from the elements' crystals and O₂ and N₂ molecules, with no correction. The quench is many orders of magnitude faster than any real melt's, and the glass has no hydrogen or pores, so a deposited film may be denser or lighter. This composition may crystallise or unmix when it is really melted.", "check_against_measurements": "None of these values has been checked against measurements.", "atoms_in_the_cell": {"O": 52, "Si": 23, "Y": 4}, "shows_crystalline_order": false, "formation_energy_ev_per_atom": -3.033, "r2scan_gap_ev": 4.735, "hse06_gap_ev": 5.84, "relaxation": {"converged": true, "steps": 10, "energy_change_ev": -0.14, "largest_force_left_ev_per_angstrom": 0.024}, "structure_from_the_learned_potential": {"cubic_cell_side_angstrom": 10.513, "positions_angstrom": {"O": [[8.496, 7.105, 6.711], [7.354, 3.665, 10.16], [9.694, 0.538, 7.399], [5.376, 7.121, 10.472], [1.565, 10.377, 2.823], [7.187, 6.506, 1.728], [6.936, 9.022, 0.952], [5.01, 2.296, 10.288], [6.813, 3.926, 5.83], [5.934, 6.391, 7.437], [9.732, 1.105, 2.602], [3.84, 9.41, 1.868], [7.188, 8.168, 8.849], [4.234, 1.473, 3.004], [4.045, 1.048, 8.256], [1.271, 7.484, 9.082], [6.281, 0.351, 3.978], [9.98, 6.879, 4.462], [0.16, 9.846, 9.479], [4.047, 10.202, 5.128], [8.391, 3.32, 7.809], [4.208, 7.442, 5.662], [1.332, 2.493, 3.24], [1.46, 8.486, 0.955], [4.286, 9.076, 7.529], [6.745, 2.274, 1.643], [2.71, 9.67, 9.536], [0.661, 6.46, 6.745], [4.41, 4.903, 5.825], [9.855, 3.862, 9.953], [8.557, 10.128, 5.236], [10.031, 4.306, 2.239], [5.091, 3.396, 7.84], [1.132, 4.876, 8.772], [9.323, 7.96, 1.647], [4.855, 2.2, 5.495], [8.776, 2.193, 5.514], [0.392, 0.748, 4.998], [8.153, 5.734, 8.856], [2.088, 7.811, 3.279], [1.91, 5.04, 2.737], [0.696, 1.954, 8.974], [4.734, 6.563, 2.557], [8.882, 1.173, 9.963], [6.285, 8.998, 5.806], [7.381, 8.556, 3.449], [9.336, 4.766, 5.857], [2.783, 3.225, 9.171], [5.394, 4.637, 0.977], [3.167, 6.25, 7.75], [1.403, 3.306, 0.718], [5.295, 9.804, 9.807]], "Si": [[6.088, 3.264, 0.557], [1.054, 3.747, 2.246], [1.354, 8.872, 9.887], [1.55, 6.248, 8.09], [5.638, 6.204, 1.315], [10.071, 0.776, 8.977], [4.464, 6.248, 6.82], [4.037, 10.054, 8.765], [5.309, 3.541, 6.239], [7.791, 8.01, 1.988], [8.513, 4.186, 9.148], [2.334, 9.077, 2.261], [9.747, 6.347, 5.933], [8.352, 3.562, 6.213], [9.517, 0.774, 5.827], [4.154, 2.537, 8.876], [4.689, 9.009, 5.985], [7.448, 6.854, 7.914], [1.14, 3.426, 9.588], [0.606, 1.022, 3.39], [7.187, 9.634, 4.609], [4.779, 1.0, 4.404], [6.212, 8.464, 10.093]], "Y": [[3.319, 6.157, 3.916], [0.202, 6.663, 2.536], [8.972, 2.449, 1.167], [5.323, 0.395, 1.534]]}}, "structure_relaxed_by_dft": {"cubic_cell_side_angstrom": 10.513, "positions_angstrom": {"O": [[8.468, 7.1, 6.683], [7.345, 3.71, 10.202], [9.644, 0.533, 7.408], [5.391, 7.152, 10.472], [1.588, 10.358, 2.879], [7.218, 6.527, 1.686], [6.988, 9.034, 0.918], [5.009, 2.338, 10.288], [6.811, 3.918, 5.854], [5.913, 6.391, 7.434], [9.758, 1.097, 2.598], [3.85, 9.415, 1.877], [7.195, 8.169, 8.822], [4.194, 1.462, 3.011], [4.077, 1.051, 8.258], [1.292, 7.51, 9.081], [6.25, 0.345, 3.962], [9.971, 6.836, 4.469], [0.174, 9.886, 9.467], [4.029, 10.209, 5.138], [8.375, 3.282, 7.84], [4.179, 7.437, 5.653], [1.368, 2.472, 3.267], [1.476, 8.54, 0.937], [4.325, 9.062, 7.527], [6.705, 2.304, 1.669], [2.729, 9.69, 9.511], [0.627, 6.447, 6.779], [4.411, 4.905, 5.81], [9.834, 3.858, 9.991], [8.544, 10.128, 5.228], [10.093, 4.296, 2.272], [5.063, 3.399, 7.831], [1.114, 4.894, 8.833], [9.371, 7.958, 1.652], [4.84, 2.209, 5.476], [8.753, 2.183, 5.513], [0.381, 0.75, 5.017], [8.136, 5.716, 8.823], [2.095, 7.775, 3.235], [1.99, 4.992, 2.696], [0.668, 1.987, 8.913], [4.786, 6.655, 2.556], [8.891, 1.181, 9.993], [6.272, 8.978, 5.751], [7.4, 8.581, 3.405], [9.33, 4.743, 5.896], [2.779, 3.227, 9.18], [5.367, 4.671, 1.006], [3.142, 6.219, 7.732], [1.376, 3.215, 0.724], [5.309, 9.807, 9.803]], "Si": [[6.074, 3.295, 0.575], [1.098, 3.706, 2.254], [1.358, 8.91, 9.879], [1.527, 6.246, 8.115], [5.659, 6.238, 1.311], [10.052, 0.804, 8.972], [4.441, 6.246, 6.807], [4.06, 10.052, 8.758], [5.3, 3.541, 6.237], [7.843, 8.021, 1.954], [8.501, 4.174, 9.168], [2.335, 9.077, 2.258], [9.731, 6.322, 5.939], [8.346, 3.537, 6.251], [9.505, 0.773, 5.832], [4.145, 2.544, 8.885], [4.681, 8.993, 5.965], [7.441, 6.845, 7.9], [1.117, 3.413, 9.605], [0.616, 1.017, 3.409], [7.189, 9.642, 4.581], [4.753, 0.994, 4.399], [6.239, 8.481, 10.08]], "Y": [[3.336, 6.149, 3.847], [0.185, 6.575, 2.535], [8.956, 2.462, 1.208], [5.336, 0.386, 1.577]]}}, "run_times": ["a learned potential's quench at 7 K/ps in LAMMPS, 4 melts to a run, 4 runs (398 to 401 atoms): 3,592 to 3,693 s each on 4 vCPUs (AMD EPYC).", "a learned potential's quench of 6 small cells in LAMMPS (81 atoms): 199 s on 4 vCPUs (AMD EPYC).", "r²SCAN relaxation, 6 runs (79 to 81 atoms): 30 to 96 s each on 16 vCPUs (AMD EPYC, Intel Xeon).", "r²SCAN single point, 6 runs (79 to 81 atoms): 4 to 13 s each on 16 vCPUs (AMD EPYC, Intel Xeon).", "HSE06 single point, 6 runs (79 to 81 atoms): 9 to 28 s each on 16 vCPUs (AMD EPYC, Intel Xeon)."]}